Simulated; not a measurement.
{"material": "amorphous Al₅₆Si₃₁Mg₁₃ oxide", "family": "silicate, aluminate and oxynitride glasses", "design": {"Al": 56, "Mg": 13, "Sr": 0, "La": 0, "Y": 0, "Sc": 0, "Ta": 0, "Ti": 0, "nitrogen": 0}, "nominal_atomic_percent": {"Al": 21.62, "Si": 11.97, "Mg": 5.02, "O": 61.39}, "method": "One small cell of this glass, which a learned potential quenched from the melt. r²SCAN in the DFT code relaxed the atoms without spin, in a cell whose volume the potential had set, and HSE06 was run on the result. A gap lies between a cell's highest filled and lowest empty levels at Γ, so tail and defect states count. The formation energy is from the elements' crystals and O₂ and N₂ molecules, with no correction. The quench is many orders of magnitude faster than any real melt's, and the glass has no hydrogen or pores, so a deposited film may be denser or lighter. This composition may crystallise or unmix when it is really melted.", "check_against_measurements": "None of these values has been checked against measurements.", "atoms_in_the_cell": {"Al": 18, "Mg": 4, "O": 51, "Si": 10}, "shows_crystalline_order": false, "formation_energy_ev_per_atom": -3.016, "r2scan_gap_ev": 4.124, "hse06_gap_ev": 5.23, "relaxation": {"converged": true, "steps": 8, "energy_change_ev": -0.08, "largest_force_left_ev_per_angstrom": 0.012}, "structure_from_the_learned_potential": {"cubic_cell_side_angstrom": 10.167, "positions_angstrom": {"Al": [[4.587, 8.303, 9.565], [8.679, 2.189, 5.177], [9.239, 2.937, 8.322], [9.152, 5.255, 5.851], [7.431, 6.96, 0.537], [4.488, 0.222, 1.767], [0.217, 3.925, 3.25], [5.971, 0.464, 4.109], [3.905, 5.973, 3.177], [4.771, 5.026, 0.188], [4.004, 9.227, 7.038], [0.427, 7.611, 0.301], [7.133, 7.393, 3.988], [0.195, 0.835, 0.675], [3.686, 4.637, 6.091], [6.786, 9.663, 9.064], [9.486, 6.471, 2.916], [7.377, 4.617, 1.984]], "Mg": [[2.374, 6.961, 5.396], [1.616, 8.82, 3.0], [3.285, 2.621, 10.001], [9.838, 6.187, 8.331]], "O": [[4.06, 5.209, 1.713], [9.162, 4.742, 2.185], [2.42, 1.057, 9.403], [9.693, 6.941, 6.507], [8.367, 9.744, 8.431], [5.399, 6.912, 3.663], [6.483, 4.348, 3.466], [3.03, 4.459, 9.436], [5.385, 9.157, 8.101], [1.115, 8.371, 4.908], [3.156, 7.619, 3.385], [0.739, 9.978, 7.637], [3.978, 9.141, 0.757], [0.791, 9.331, 10.104], [4.211, 6.563, 9.356], [2.68, 1.72, 4.191], [7.732, 6.81, 2.31], [1.385, 6.612, 9.306], [4.04, 8.098, 5.709], [9.996, 2.596, 4.23], [0.003, 5.397, 4.332], [3.125, 5.315, 4.587], [8.917, 7.808, 4.087], [5.19, 3.308, 9.975], [7.635, 3.222, 8.919], [1.3, 0.618, 2.158], [7.65, 1.369, 3.915], [7.279, 2.786, 1.402], [9.017, 7.007, 9.922], [4.314, 9.799, 3.472], [3.291, 0.453, 6.428], [5.417, 4.697, 6.024], [6.583, 5.385, 0.543], [6.432, 8.241, 10.101], [9.078, 1.705, 6.905], [7.923, 3.738, 5.595], [0.527, 7.407, 2.016], [2.803, 5.851, 7.146], [9.634, 4.48, 7.448], [10.06, 2.025, 9.579], [2.932, 8.748, 8.417], [5.201, 1.641, 5.106], [3.242, 3.026, 6.404], [1.54, 3.295, 2.297], [7.511, 6.058, 5.192], [6.367, 1.006, 9.806], [3.601, 1.746, 1.703], [6.301, 8.921, 4.515], [8.825, 0.601, 1.525], [9.057, 9.539, 5.916], [6.178, 0.589, 2.248]], "Si": [[2.772, 5.889, 8.78], [6.646, 4.64, 5.031], [9.367, 0.117, 7.323], [7.626, 1.347, 2.231], [9.78, 8.182, 5.415], [1.814, 9.883, 8.854], [4.562, 8.298, 4.154], [6.619, 2.576, 9.943], [3.616, 1.734, 5.539], [2.253, 1.89, 2.659]]}}, "structure_relaxed_by_dft": {"cubic_cell_side_angstrom": 10.167, "positions_angstrom": {"Al": [[4.599, 8.307, 9.567], [8.684, 2.192, 5.152], [9.199, 2.937, 8.309], [9.157, 5.245, 5.82], [7.44, 6.953, 0.558], [4.487, 0.216, 1.777], [0.218, 3.904, 3.231], [5.964, 0.481, 4.101], [3.906, 5.991, 3.161], [4.76, 5.015, 0.196], [4.003, 9.249, 7.045], [0.432, 7.575, 0.312], [7.135, 7.424, 3.979], [0.236, 0.841, 0.656], [3.709, 4.648, 6.07], [6.799, 9.65, 9.062], [9.471, 6.464, 2.931], [7.367, 4.556, 1.982]], "Mg": [[2.395, 6.974, 5.374], [1.606, 8.829, 3.016], [3.259, 2.615, 10.045], [9.84, 6.178, 8.315]], "O": [[4.01, 5.22, 1.698], [9.14, 4.736, 2.19], [2.304, 1.061, 9.516], [9.687, 6.937, 6.5], [8.378, 9.741, 8.432], [5.401, 6.939, 3.645], [6.445, 4.346, 3.446], [3.062, 4.454, 9.425], [5.381, 9.165, 8.115], [1.122, 8.383, 4.935], [3.155, 7.636, 3.405], [0.752, 10.012, 7.638], [3.997, 9.133, 0.763], [0.771, 9.293, 10.098], [4.221, 6.57, 9.356], [2.66, 1.728, 4.213], [7.748, 6.846, 2.318], [1.394, 6.593, 9.295], [4.052, 8.121, 5.716], [10.018, 2.577, 4.22], [0.026, 5.391, 4.313], [3.141, 5.318, 4.572], [8.928, 7.831, 4.095], [5.179, 3.288, 10.006], [7.588, 3.242, 8.884], [1.325, 0.59, 2.164], [7.641, 1.376, 3.905], [7.307, 2.754, 1.38], [9.024, 6.973, 9.924], [4.31, 9.816, 3.487], [3.301, 0.495, 6.48], [5.438, 4.713, 6.008], [6.578, 5.388, 0.569], [6.446, 8.235, 10.109], [9.05, 1.706, 6.89], [7.943, 3.752, 5.547], [0.534, 7.384, 2.029], [2.813, 5.855, 7.139], [9.624, 4.474, 7.438], [9.967, 2.004, 9.569], [2.93, 8.777, 8.428], [5.192, 1.657, 5.098], [3.251, 3.052, 6.405], [1.526, 3.259, 2.257], [7.529, 6.058, 5.147], [6.371, 0.992, 9.799], [3.614, 1.747, 1.73], [6.29, 8.939, 4.533], [8.868, 0.589, 1.548], [9.07, 9.547, 5.927], [6.198, 0.54, 2.242]], "Si": [[2.792, 5.883, 8.771], [6.654, 4.646, 5.011], [9.37, 0.135, 7.331], [7.641, 1.313, 2.215], [9.784, 8.188, 5.425], [1.8, 9.884, 8.878], [4.567, 8.315, 4.156], [6.615, 2.565, 9.927], [3.616, 1.753, 5.548], [2.255, 1.877, 2.672]]}}, "run_times": ["a learned potential's quench at 7 K/ps in LAMMPS, 4 melts to a run, 4 runs (396 to 399 atoms): 2,745 to 4,376 s each on 4 vCPUs (AMD EPYC, Intel Xeon).", "a learned potential's quench of 6 small cells in LAMMPS (83 atoms): 190 s on 4 vCPUs (AMD EPYC).", "r²SCAN relaxation, 6 runs (83 atoms): 16 to 36 s each on 16 vCPUs (AMD EPYC).", "r²SCAN single point, 6 runs (83 atoms): 5 to 14 s each on 16 vCPUs (AMD EPYC, Intel Xeon).", "HSE06 single point, 6 runs (83 atoms): 13 to 27 s each on 16 vCPUs (AMD EPYC, Intel Xeon)."]}